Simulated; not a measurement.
{"subject": "a clean grain boundary", "material": "RhAl (CsCl type)", "boundary": "Σ17 (223)[1-10] symmetric tilt boundary", "method": "Plane-wave PAW DFT in our DFT code, at 0 K, without vibrations or spin–orbit coupling. The cell is a periodic bicrystal of 68 atoms, with two equivalent boundaries about 13 Å apart. r²SCAN relaxed its atoms (to 0.01 eV/Å, from a shaken start in place of the program's test for saddles) and its third vector, with the other two held at r²SCAN's bulk lattice. The boundary's energy is the bicrystal's excess over the perfect crystal, on the same k-points in the plane. The work of separation is the energy to part one boundary into two faces in the same repeat, so it has no plastic work and no larger reconstruction. The faces are as the cut leaves them, and may keep part of the boundary. r²SCAN relaxed the faces on a coarser mesh, and their energy is on the bicrystal's. The values in PBEsol and RPBE are single points on r²SCAN's structures, scaled evenly to each method's own bulk volume. The bicrystal's mesh has 96 k-points, a Gaussian smearing of 0.15 eV is extrapolated to none, and the smooth cutoff's middle is 450 eV in r²SCAN, 450 eV in PBEsol and 450 eV in RPBE. The search for lower electronic states was on for these energies.", "search": "Potentials only proposed the structures. 421 trials, many with annealing, varied the grains' slide and the boundary's number of atoms, in repeats of up to 2 coincidence cells, at the crystal's own composition. Most ran on the learned potential NEP89, and the learned potential PET-MAD ranked the best. The first two searches, which were independent, ended on the same energy. r²SCAN relaxed 4 candidates, and this is the lowest that ended soundly, or the simplest within 0.003 J/m² plus 0.7% of it. The cut is the weakest that the potential found among 51 flat and wavy ones, with the two weakest compared in r²SCAN.", "lab_check": "Our energies of conducting compounds' boundaries have no lab check, as we found no usable measurement.", "our_tests": "These are of samples from all our crystals. Of 62 boundaries searched again, about three times as long and from other seeds, 4 fell by 3 to 5% in energy and no other by over 1%. In 30, grains 1.7 times as thick changed the energy by 1.3% on average (at most 6.5%), and the excess volume by 0.03 Å (10% of its mean). Relaxing 13 again, with no symmetry and the program's own tolerances and test for saddles, left 12 within 0.5%, while one grain of the other transformed. On six, VASP's r²SCAN was within 3% of our DFT code's in the work of separation, and in the energy within 4%, or 0.003 J/m² for a twin of 0.02.", "doubts": ["Its work of separation is an upper bound, as a larger repeat or a further search may find a weaker cut."], "geometry": {"relation": "The upper grain is the lower one turned by 180° about the boundary's normal.", "disorientation_deg": 61.9, "lower_grain's_directions": {"x": "[1-10]", "y": "[33-4]"}, "r²SCAN_lattice_constants_A": [2.979, 2.979, 2.979], "in_series": ["symmetric tilt about [1-10], at 86.6° (the tilt angle, which is 0° on (001))"]}, "boundary_energy_J_m2": {"r²SCAN": 1.619, "PBEsol": 1.599, "RPBE": 1.391}, "work_of_separation_J_m2": {"r²SCAN": 3.19, "PBEsol": 3.36, "RPBE": 2.57}, "agreement": "The methods agree on the sign of the boundary's energy, and span 14% of r²SCAN's value. The methods agree on the sign of the work of separation, and span 25% of r²SCAN's value.", "r²SCAN_form": {"about": "A bond joins unlike atoms within 3.22 Å, so any between like atoms go uncounted. An atom is disturbed if its nearest shells, of twelve or more atoms, lie, as a root mean square, over a tenth of the shortest bond from their places in either grain. A hole's radius is the distance from its middle to the nearest nucleus. Counts are for one boundary.", "excess_volume_A3_per_A2": 0.38, "repeat_in_coincidence_cells": 1, "repeat's_area_A2": 36.6, "the_boundary's_plane_is": "a mirror", "disturbed_atoms_per_nm2": 30.1, "net_bonds_missing_per_nm2": 10.9, "bonds_cut_in_separation_per_nm2": 27.3, "shortest_distances_A": {"bicrystal": {"Al–Al": 2.41, "Al–Rh": 2.41, "Rh–Rh": 2.74}, "bulk": {"Al–Al": 2.98, "Al–Rh": 2.58, "Rh–Rh": 2.98}}, "roomiest_hole's_radius_A": {"bicrystal": 2.2, "bulk": 1.67}}, "r²SCAN_sites": {"about": "The 11 most disturbed of the boundary's unlike sites, and then the bulk's.", "columns": ["element", "height_over_the_boundary_A", "in_each_repeat", "bonds", "shortest_bond_A", "mean_bond_A", "voronoi_volume_A3"], "rows": [["Rh", 0.0, 1, 9, 2.69, 2.81, 17.2], ["Rh", 0.0, 1, 7, 2.49, 2.57, 14.0], ["Al", 0.0, 1, 8, 2.55, 2.67, 14.7], ["Al", 1.21, 2, 7, 2.41, 2.57, 13.1], ["Al", 1.44, 2, 7, 2.54, 2.66, 15.0], ["Rh", 1.37, 2, 7, 2.47, 2.59, 13.7], ["Rh", 2.05, 2, 7, 2.51, 2.54, 14.3], ["Al", 3.0, 2, 8, 2.49, 2.63, 13.6], ["Rh", 2.62, 2, 8, 2.49, 2.61, 13.7], ["Al", 2.42, 2, 8, 2.49, 2.58, 13.1], ["Rh", 3.57, 2, 8, 2.41, 2.56, 13.0], ["Rh", "bulk", null, 8, 2.58, 2.58, 13.2], ["Al", "bulk", null, 8, 2.58, 2.58, 13.2]]}, "r²SCAN_other_forms": [{"repeat_in_coincidence_cells": 1, "boundary_energy_J_m2": 1.666, "excess_volume_A3_per_A2": 0.42}, {"repeat_in_coincidence_cells": 2, "boundary_energy_J_m2": 1.739, "excess_volume_A3_per_A2": 0.46}], "r²SCAN_structure": {"about": "The relaxed bicrystal, in Cartesian Å. One boundary lies at z = 12.66, and the other at about 0.", "cell": [[4.212, 0.0, 0.0], [-2.106, 8.684, 0.0], [0.0, 0.0, 25.32]], "atoms": ["Al 1.05 4.32 0.00", "Rh 1.05 1.77 0.00", "Rh 1.05 7.01 0.00", "Al 3.16 0.80 1.21", "Rh 3.16 3.36 1.37", "Al -1.05 5.95 1.44", "Rh -1.05 8.41 2.05", "Al 1.05 2.35 2.42", "Rh 1.05 4.93 2.62", "Al 1.05 7.39 3.00", "Rh 3.16 1.30 3.57", "Al 3.16 3.87 3.78", "Rh -1.05 6.38 4.12", "Al 1.05 0.25 4.53", "Rh 1.05 2.83 4.92", "Al 1.05 5.36 5.19", "Rh 1.05 7.91 5.61", "Al 3.16 1.80 6.03", "Rh -1.05 4.34 6.33", "Al -1.05 6.88 6.63", "Rh 1.05 0.77 7.05", "Al 1.05 3.32 7.47", "Rh 1.05 5.85 7.74", "Al 1.05 8.44 8.13", "Rh 3.16 2.30 8.54", "Al -1.05 4.81 8.88", "Rh -1.05 7.39 9.09", "Al 1.05 1.29 9.66", "Rh 1.05 3.75 10.04", "Al 1.05 6.33 10.24", "Rh 3.16 0.27 10.61", "Al 3.16 2.73 11.22", "Rh -1.05 5.32 11.29", "Al -1.05 7.88 11.45", "Al 1.05 4.37 12.66", "Rh 1.05 6.91 12.66", "Rh 1.05 1.67 12.66", "Al -1.05 7.88 13.87", "Rh -1.05 5.32 14.03", "Al 3.16 2.73 14.10", "Rh 3.16 0.27 14.71", "Al 1.05 6.33 15.08", "Rh 1.05 3.75 15.28", "Al 1.05 1.29 15.66", "Rh -1.05 7.39 16.23", "Al -1.05 4.81 16.44", "Rh 3.16 2.30 16.78", "Al 1.05 8.44 17.19", "Rh 1.05 5.85 17.58", "Al 1.05 3.32 17.85", "Rh 1.05 0.77 18.27", "Al -1.05 6.88 18.69", "Rh -1.05 4.34 18.99", "Al 3.16 1.80 19.29", "Rh 1.05 7.91 19.71", "Al 1.05 5.36 20.13", "Rh 1.05 2.83 20.40", "Al 1.05 0.25 20.79", "Rh -1.05 6.38 21.20", "Al 3.16 3.87 21.54", "Rh 3.16 1.30 21.75", "Al 1.05 7.39 22.32", "Rh 1.05 4.93 22.70", "Al 1.05 2.35 22.90", "Rh -1.05 8.41 23.27", "Al -1.05 5.95 23.88", "Rh 3.16 3.36 23.95", "Al 3.16 0.80 24.11"]}, "run_times": ["search for the boundary's low forms, on the learned potential NEP89 (in LAMMPS) and the learned potential PET-MAD, 2 runs: 287 to 310 s each on 16 vCPUs (AMD EPYC).", "r²SCAN relaxation of the bulk, in our DFT code (2 atoms): 17 s on 16 vCPUs (AMD EPYC).", "r²SCAN relaxation of one form of the boundary, with single points of it and of the perfect crystal, in our DFT code, 3 runs (68 atoms): 105 to 165 s each on 16 vCPUs (AMD EPYC).", "r²SCAN relaxation of one form of the boundary, with single points of it and of the perfect crystal, in our DFT code (136 atoms): 230 s on 32 vCPUs (AMD EPYC).", "r²SCAN single points of the bicrystal and the perfect crystal, in our DFT code, 2 runs (68 atoms): 602 to 985 s each on 16 vCPUs (AMD EPYC).", "search for the weakest cut, on the learned potential PET-MAD (68 atoms): 59 s on 16 vCPUs (AMD EPYC).", "r²SCAN relaxation and single point of the cleaved cell, in our DFT code, 2 runs (68 atoms): 643 to 880 s each on 16 vCPUs (AMD EPYC).", "PBEsol relaxation of the bulk, in our DFT code (2 atoms): 13 s on 16 vCPUs (AMD EPYC).", "PBEsol single points of the bicrystal and the perfect crystal, in our DFT code (36 atoms): 326 s on 16 vCPUs (AMD EPYC).", "PBEsol single point of the cleaved cell, in our DFT code (68 atoms): 299 s on 16 vCPUs (AMD EPYC).", "RPBE relaxation of the bulk, in our DFT code (2 atoms): 14 s on 16 vCPUs (AMD EPYC).", "RPBE single points of the bicrystal and the perfect crystal, in our DFT code (68 atoms): 330 s on 16 vCPUs (AMD EPYC).", "RPBE single point of the cleaved cell, in our DFT code (68 atoms): 276 s on 16 vCPUs (AMD EPYC).", "r²SCAN single points of the bicrystal and the perfect crystal, in our DFT code (136 atoms): 1,161 s on 32 vCPUs (AMD EPYC)."]}